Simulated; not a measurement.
{"material": "I-42d MgGeP₂(100) on P6₃/mmc MgMoN₂(10-10)", "family": "junctions of semiconductors and insulators", "design": {"substrate": "MgMoN2", "film": "MgGeP2", "fit": 1}, "method": "One abrupt interface between two stoichiometric slabs in vacuum, at 0 K, with the film strained to the substrate. Indices are on the axes of each space group's standard setting. Each crystal was relaxed beforehand in r²SCAN+rVV10 in VASP. The learned potential PET-MAD ranked its faces and endings, and with D3 chose the arrangement, and but for magnetic metals and some other magnets set the film's thinning and inner displacements and each slab's far face, which DFT holds as they are. r²SCAN+rVV10 in our DFT code (PAW, 480 eV, dipole correction) relaxed up to 6 Å on each side of the interface, and the same atoms of each slab alone, for up to three pairs of endings. The values are those of the pair with the highest work of separation less the cost of its two cuts, which is the potential's less what the bare slabs gain in DFT. That pair's bare film is then compared, by its shape, with a table, made once beforehand, of the substrates that this library's calculations relaxed for the same cut of its face. Here the most like of them lies clearly above the lowest in a cell that tiles this one, of those with no more paired anions. So the film is also started from that lowest slab, strained to fit, and relaxed and run in the same way as the search's. It ends 0.17 J/m² lower, so the work of separation, the film's bare levels and the dipole are that film's. The field that carries the film's band edges to the interface in the joined cell is still fitted with the search's own film. Band edges are those of the unstrained bulk crystals in HSE06, plus any spin–orbit shift, lined up by the atoms' potentials in each slab's middle, and followed to the interface along any field there. The spin–orbit shifts of MgMoN₂ and MgGeP₂ are from r²SCAN in VASP.", "check_against_measurements": {"summary": "The valence offsets were compared with published measurements on 103 pairs, whatever face was measured, and the conduction offsets on 40, many of them derived from measured gaps. They were 0.91 and 0.93 eV off (root mean square). Half of the valence offsets were within 0.38 eV, but 19 missed by over 1 eV, and the worst by 3.9 eV. Sorted afterwards, those with a face that is said to be made neutral by a partly filled plane, or with a warning of a field, did no better than predicting no change, and those with a gap of over 6 eV were about 1.2 eV off. The work and the dipole are unchecked. About a fifth of the library was added after this comparison: most of its magnets, ordered alloys and semimetals, every crystal of over 24 atoms, and those with Pr, Nd or a noble gas.", "properties": {"valence offset": {"bar": "missed, with a mean error in a change of 0.92 eV, against a bar of 0.35 and 1.76 for predicting no change", "least_change_taken_as_resolved": "0.95 eV"}, "conduction offset": {"bar": "missed, with a mean error in a change of 0.70 eV, against a bar of 0.35 and 1.42 for predicting no change", "least_change_taken_as_resolved": "0.95 eV"}}}, "known_limit": "Our DFT code often warns that a k-mesh, which is shifted off Γ, lacks the crystal's symmetry. For 107 bulk crystals with that warning, the HSE06 gaps were within 0.1 eV of VASP's. Its effect on the slabs is untested.", "warnings": ["Nothing tests how far the two crystals would react in time, or whether this interface could be grown. Other faces, endings or oxygen contents can give very different values."], "caution": "Some of these results are doubtful; see the notes after them.", "substrate": {"formula": "MgMoN2", "space_group": "P6_3/mmc", "lattice_lengths_A": [2.906, 2.906, 10.504], "face": "(10-10)", "cells_in_the_ending": 1, "outer_planes_before_relaxing": "Mo, N₂ at 0.8 Å, Mg₂ at 1.7 Å, MoN₂ at 2.5 Å", "on_the_relaxed_bare_face": "each element's outermost atom lies at a depth of 0.0 Å for Mo, 0.7 Å for N and 1.5 Å for Mg", "hse06_gap_eV": 1.28, "r2scan_rvv10_gap_without_spin_orbit_coupling_eV": 0.87, "spin_orbit_coupling_included": true, "bare_ionisation_energy_eV": 3.52, "bare_electron_affinity_eV": 2.24}, "film": {"formula": "MgGeP2", "space_group": "I-42d", "lattice_lengths_A": [5.746, 5.746, 10.588], "face": "(100)", "cells_in_the_ending": 1, "outer_planes_before_relaxing": "P₂, Mg₂Ge₂ at 1.6 Å, P₃ at 3.0 Å (the cut goes through a plane of P₃, and leaves it partly filled, with P₂)", "on_the_relaxed_bare_face": "each element's outermost atom lies at a depth of 0.0 Å for P, 1.3 Å for Ge and 1.6 Å for Mg", "note": "The lattice lengths are the unstrained crystal's, and the bare levels the strained film's.", "hse06_gap_eV": 2.09, "r2scan_rvv10_gap_without_spin_orbit_coupling_eV": 1.67, "spin_orbit_coupling_included": true, "bare_ionisation_energy_eV": 5.92, "bare_electron_affinity_eV": 3.83}, "fit": "1 cell of MgGeP₂(100) on 2 of MgMoN₂(10-10), with [010] along [1-210], in 61.1 Å² and 200 atoms; the film is strained by +1.2% and −0.8% in the plane and −0.1% along its normal", "values": {"valence_offset_eV": -1.05, "conduction_offset_eV": -0.24, "work_of_separation_J_per_m2": null, "shortest_distance_across_A": 2.42, "interface_dipole_eV": 1.36, "alignment": "staggered (type II), with the lower conduction edge in MgGeP₂ and the higher valence edge in MgMoN₂"}, "standard_errors": {}, "definitions": {"valence_offset_eV": "The film's valence edge less the substrate's.", "conduction_offset_eV": "The film's conduction edge less the substrate's.", "work_of_separation_J_per_m2": "The energy to part the interface into two relaxed slabs, with the film still strained.", "shortest_distance_across_A": "The shortest distance between an atom of the substrate and one of the film.", "interface_dipole_eV": "How far joining raises the film's levels against the substrate's, from where a common vacuum level puts them."}, "search": ["MgMoN₂ ends, before relaxing and in one cell of its face, in Mo, N₂ at 0.8 Å, Mg₂ at 1.7 Å, MoN₂ at 2.5 Å", "MgGeP₂ ends, before relaxing and in one cell of its face, in P₂, Mg₂Ge₂ at 1.6 Å, P₃ at 3.0 Å (the cut goes through a plane of P₃, and leaves it partly filled, with P₂)"], "other_endings": null, "bonding": "shortest distance across 2.42 Å (Ge–Mo, the film's atom first); contacts within 1.17 times their covalent radii and 0.7 Å of both atoms' shortest: Ge–Mo 4.9 per nm² at 2.42–2.96 Å, Mg–N 1.6 per nm² at 2.44 Å, P–Mg 1.6 per nm² at 2.73 Å", "structure": {"cell_A": [[5.813, 0.0, 0.0], [0.0, 10.504, 0.0], [0.0, 0.0, 57.6]], "symbols": "Mo N N Mg Mg Mo N N Mo N N Mg Mg Mo N N Mo N N Mg Mg Mo N N Mo N N Mg Mg Mo N N Mo N N Mg Mg Mo N N Mo N N Mg Mg Mo N N Mo N N Mg Mg Mo N N Mo N N Mg Mg Mo N N Mo N N Mg Mg N N Mo Mo N N Mg Mg Mo N N Mo N N Mg Mg Mo N N Mo N N Mg Mg Mo N N Mo N N Mg Mg Mo N N Mo N N Mg Mg Mo N N Mo N N Mg Mg Mo N N Mo N N Mg Mg Mo N N Mo N N Mg Mg Mo N N Mo N N Mg Mg N N Mo P P Mg Mg Ge Ge P P P P Mg Mg Ge Ge P P P P Mg Mg Ge Ge P P P P Mg Mg Ge Ge P P P P Mg Mg Ge Ge P P P P Mg Mg Ge Ge P P P P Mg Mg Ge Ge P P", "substrate_atoms": 144, "positions_from_the_learned_potential_A": [[5.81, 7.88, 6.83], [1.45, 6.57, 7.45], [1.45, 9.18, 7.46], [5.81, 0.06, 8.28], [5.81, 5.2, 8.28], [1.45, 7.88, 9.18], [1.45, 3.92, 9.12], [1.45, 1.33, 9.13], [0.0, 2.63, 9.9], [5.81, 6.6, 9.99], [5.81, 9.16, 9.99], [1.45, 0.02, 10.79], [1.45, 5.23, 10.79], [0.0, 7.88, 11.65], [0.0, 3.89, 11.64], [0.0, 1.36, 11.64], [1.45, 2.63, 12.47], [1.45, 6.59, 12.47], [1.45, 9.17, 12.47], [0.0, 0.0, 13.31], [0.0, 5.25, 13.31], [1.45, 7.88, 14.15], [1.45, 3.92, 14.15], [1.45, 1.33, 14.15], [0.0, 2.63, 14.99], [0.0, 6.59, 14.99], [0.0, 9.17, 14.99], [1.45, 0.0, 15.82], [1.45, 5.25, 15.82], [0.0, 7.88, 16.66], [0.0, 3.92, 16.66], [0.0, 1.33, 16.66], [1.45, 2.63, 17.5], [1.45, 6.59, 17.5], [1.45, 9.17, 17.5], [0.0, 0.0, 18.34], [0.0, 5.25, 18.34], [1.45, 7.88, 19.18], [1.45, 3.92, 19.18], [1.45, 1.33, 19.18], [0.0, 2.63, 20.02], [0.0, 6.59, 20.02], [0.0, 9.17, 20.02], [1.45, 0.0, 20.86], [1.45, 5.25, 20.86], [2.91, 7.88, 21.7], [2.91, 3.92, 21.7], [2.91, 1.33, 21.7], [1.45, 2.63, 22.54], [1.45, 6.59, 22.54], [1.45, 9.17, 22.54], [0.0, 0.0, 23.38], [0.0, 5.25, 23.38], [1.45, 7.88, 24.22], [1.45, 3.92, 24.2], [1.45, 1.34, 24.2], [5.81, 2.63, 25.03], [0.0, 6.61, 25.02], [0.0, 9.14, 25.03], [1.45, 10.49, 25.92], [1.46, 5.27, 25.9], [2.91, 7.88, 26.79], [2.91, 3.91, 26.7], [2.91, 1.35, 26.7], [1.45, 2.62, 27.51], [1.44, 6.57, 27.53], [1.44, 9.17, 27.52], [5.78, 10.35, 28.51], [0.0, 5.3, 28.4], [1.45, 3.9, 29.16], [1.43, 1.34, 29.17], [0.0, 2.62, 29.92], [2.9, 7.88, 6.83], [4.36, 6.57, 7.45], [4.36, 9.18, 7.46], [2.91, 0.06, 8.28], [2.91, 5.2, 8.28], [4.36, 7.88, 9.18], [4.36, 3.92, 9.12], [4.36, 1.33, 9.13], [2.91, 2.63, 9.9], [2.91, 6.6, 9.99], [2.91, 9.16, 9.99], [4.36, 0.02, 10.79], [4.36, 5.23, 10.79], [2.91, 7.88, 11.65], [2.91, 3.89, 11.64], [2.91, 1.36, 11.64], [4.36, 2.63, 12.47], [4.36, 6.59, 12.47], [4.36, 9.17, 12.47], [2.91, 0.0, 13.31], [2.91, 5.25, 13.31], [4.36, 7.88, 14.15], [4.36, 3.92, 14.15], [4.36, 1.33, 14.15], [2.91, 2.63, 14.99], [2.91, 6.59, 14.99], [2.91, 9.17, 14.99], [4.36, 0.0, 15.82], [4.36, 5.25, 15.82], [2.91, 7.88, 16.66], [2.91, 3.92, 16.66], [2.91, 1.33, 16.66], [4.36, 2.63, 17.5], [4.36, 6.59, 17.5], [4.36, 9.17, 17.5], [2.91, 0.0, 18.34], [2.91, 5.25, 18.34], [4.36, 7.88, 19.18], [4.36, 3.92, 19.18], [4.36, 1.33, 19.18], [2.91, 2.63, 20.02], [2.91, 6.59, 20.02], [2.91, 9.17, 20.02], [4.36, 0.0, 20.86], [4.36, 5.25, 20.86], [5.81, 7.88, 21.7], [5.81, 3.92, 21.7], [5.81, 1.33, 21.7], [4.36, 2.63, 22.54], [4.36, 6.59, 22.54], [4.36, 9.17, 22.54], [2.91, 0.0, 23.38], [2.91, 5.25, 23.38], [4.36, 7.88, 24.21], [4.36, 3.92, 24.19], [4.36, 1.34, 24.2], [2.9, 2.63, 25.03], [2.91, 6.61, 25.04], [2.9, 9.14, 25.04], [4.36, 10.5, 25.9], [4.36, 5.27, 25.89], [5.81, 7.87, 26.77], [5.81, 3.91, 26.69], [5.81, 1.35, 26.7], [4.35, 2.64, 27.5], [4.39, 6.57, 27.51], [4.36, 9.17, 27.47], [2.92, 10.32, 28.53], [2.92, 5.4, 28.5], [4.34, 3.92, 29.26], [4.35, 1.38, 29.13], [2.89, 2.56, 29.99], [4.72, 7.95, 50.77], [3.17, 9.42, 50.56], [4.2, 6.28, 49.02], [0.91, 8.64, 49.35], [3.68, 0.34, 48.91], [0.55, 2.7, 49.1], [2.48, 2.07, 47.97], [5.63, 4.54, 47.82], [5.29, 9.88, 47.58], [2.38, 7.25, 47.58], [1.11, 0.72, 46.23], [3.96, 3.31, 46.3], [1.03, 5.87, 46.28], [3.94, 8.49, 46.28], [5.38, 7.18, 45.01], [2.65, 9.8, 44.84], [2.29, 4.55, 44.83], [5.37, 1.93, 44.66], [3.92, 5.86, 43.4], [1.02, 8.5, 43.4], [3.92, 0.61, 43.41], [1.02, 3.23, 43.4], [2.47, 1.93, 42.14], [5.55, 4.55, 41.97], [5.19, 9.81, 41.97], [2.47, 7.18, 41.8], [1.02, 0.61, 40.53], [3.92, 3.24, 40.53], [1.02, 5.86, 40.54], [3.92, 8.49, 40.53], [5.38, 7.18, 39.27], [2.65, 9.8, 39.1], [2.29, 4.55, 39.1], [5.37, 1.93, 38.93], [3.92, 5.86, 37.67], [1.02, 8.5, 37.66], [3.92, 0.61, 37.67], [1.02, 3.23, 37.66], [2.47, 1.93, 36.4], [5.55, 4.55, 36.23], [5.19, 9.81, 36.23], [2.52, 7.22, 36.06], [0.98, 0.63, 34.83], [3.98, 3.21, 34.74], [1.02, 5.9, 34.86], [3.93, 8.53, 34.73], [5.45, 7.18, 33.5], [2.58, 9.89, 33.42], [2.31, 4.62, 33.38], [5.38, 1.81, 33.08], [3.71, 6.18, 31.97], [1.1, 8.52, 31.84], [3.73, 0.59, 31.77], [1.27, 3.05, 32.11], [4.71, 9.21, 30.67], [3.03, 7.84, 30.24]], "relaxed_positions_A": [[5.81, 7.88, 6.83], [1.45, 6.57, 7.45], [1.45, 9.18, 7.46], [5.81, 0.06, 8.28], [5.81, 5.2, 8.28], [1.45, 7.88, 9.18], [1.45, 3.92, 9.12], [1.45, 1.33, 9.13], [0.0, 2.63, 9.9], [5.81, 6.6, 9.99], [5.81, 9.16, 9.99], [1.45, 0.02, 10.79], [1.45, 5.23, 10.79], [0.0, 7.88, 11.65], [0.0, 3.89, 11.64], [0.0, 1.36, 11.64], [1.45, 2.63, 12.47], [1.45, 6.59, 12.47], [1.45, 9.17, 12.47], [0.0, 0.0, 13.31], [0.0, 5.25, 13.31], [1.45, 7.88, 14.15], [1.45, 3.92, 14.15], [1.45, 1.33, 14.15], [0.0, 2.63, 14.99], [0.0, 6.59, 14.99], [0.0, 9.17, 14.99], [1.45, 0.0, 15.82], [1.45, 5.25, 15.82], [0.0, 7.88, 16.66], [0.0, 3.92, 16.66], [0.0, 1.33, 16.66], [1.45, 2.63, 17.5], [1.45, 6.59, 17.5], [1.45, 9.17, 17.5], [0.0, 0.0, 18.34], [0.0, 5.25, 18.34], [1.45, 7.88, 19.18], [1.45, 3.92, 19.18], [1.45, 1.33, 19.18], [0.0, 2.63, 20.02], [0.0, 6.59, 20.02], [0.0, 9.17, 20.02], [1.45, 0.0, 20.86], [1.45, 5.25, 20.86], [2.91, 7.88, 21.7], [2.91, 3.92, 21.7], [2.91, 1.33, 21.7], [1.45, 2.63, 22.54], [1.45, 6.59, 22.54], [1.45, 9.17, 22.54], [0.0, 0.0, 23.38], [0.0, 5.25, 23.38], [1.45, 7.88, 24.22], [1.45, 3.92, 24.21], [1.45, 1.34, 24.21], [5.81, 2.63, 25.05], [-0.0, 6.61, 25.05], [-0.0, 9.15, 25.05], [1.45, 10.5, 25.92], [1.45, 5.27, 25.91], [2.91, 7.89, 26.79], [2.9, 3.92, 26.72], [2.9, 1.36, 26.71], [1.45, 2.63, 27.55], [1.44, 6.58, 27.55], [1.46, 9.18, 27.54], [5.81, 10.37, 28.49], [0.0, 5.31, 28.41], [1.45, 3.89, 29.22], [1.46, 1.33, 29.21], [-0.02, 2.59, 29.97], [2.9, 7.88, 6.83], [4.36, 6.57, 7.45], [4.36, 9.18, 7.46], [2.91, 0.06, 8.28], [2.91, 5.2, 8.28], [4.36, 7.88, 9.18], [4.36, 3.92, 9.12], [4.36, 1.33, 9.13], [2.91, 2.63, 9.9], [2.91, 6.6, 9.99], [2.91, 9.16, 9.99], [4.36, 0.02, 10.79], [4.36, 5.23, 10.79], [2.91, 7.88, 11.65], [2.91, 3.89, 11.64], [2.91, 1.36, 11.64], [4.36, 2.63, 12.47], [4.36, 6.59, 12.47], [4.36, 9.17, 12.47], [2.91, 0.0, 13.31], [2.91, 5.25, 13.31], [4.36, 7.88, 14.15], [4.36, 3.92, 14.15], [4.36, 1.33, 14.15], [2.91, 2.63, 14.99], [2.91, 6.59, 14.99], [2.91, 9.17, 14.99], [4.36, 0.0, 15.82], [4.36, 5.25, 15.82], [2.91, 7.88, 16.66], [2.91, 3.92, 16.66], [2.91, 1.33, 16.66], [4.36, 2.63, 17.5], [4.36, 6.59, 17.5], [4.36, 9.17, 17.5], [2.91, 0.0, 18.34], [2.91, 5.25, 18.34], [4.36, 7.88, 19.18], [4.36, 3.92, 19.18], [4.36, 1.33, 19.18], [2.91, 2.63, 20.02], [2.91, 6.59, 20.02], [2.91, 9.17, 20.02], [4.36, 0.0, 20.86], [4.36, 5.25, 20.86], [5.81, 7.88, 21.7], [5.81, 3.92, 21.7], [5.81, 1.33, 21.7], [4.36, 2.63, 22.54], [4.36, 6.59, 22.54], [4.36, 9.17, 22.54], [2.91, 0.0, 23.38], [2.91, 5.25, 23.38], [4.36, 7.88, 24.22], [4.36, 3.92, 24.21], [4.36, 1.35, 24.21], [2.9, 2.64, 25.04], [2.9, 6.61, 25.06], [2.9, 9.15, 25.05], [4.36, 10.51, 25.9], [4.35, 5.27, 25.9], [5.81, 7.87, 26.78], [5.8, 3.91, 26.72], [5.8, 1.36, 26.72], [4.34, 2.65, 27.54], [4.38, 6.58, 27.52], [4.34, 9.18, 27.49], [2.91, 10.4, 28.46], [2.9, 5.39, 28.5], [4.32, 3.95, 29.34], [4.35, 1.37, 29.14], [2.9, 2.57, 30.02], [5.07, 7.5, 50.58], [3.52, 8.96, 50.37], [4.56, 5.83, 48.83], [1.26, 8.19, 49.16], [4.04, -0.12, 48.72], [0.9, 2.24, 48.91], [2.84, 1.62, 47.79], [5.99, 4.09, 47.64], [5.64, 9.43, 47.39], [2.74, 6.8, 47.4], [1.46, 0.27, 46.04], [4.31, 2.86, 46.11], [1.38, 5.42, 46.09], [4.29, 8.04, 46.09], [5.73, 6.73, 44.82], [3.0, 9.35, 44.65], [2.64, 4.1, 44.65], [5.73, 1.47, 44.48], [4.28, 5.41, 43.21], [1.37, 8.05, 43.21], [4.28, 0.16, 43.22], [1.37, 2.78, 43.21], [2.83, 1.47, 41.95], [5.91, 4.1, 41.78], [5.55, 9.35, 41.78], [2.82, 6.73, 41.61], [1.37, 0.16, 40.35], [4.27, 2.79, 40.34], [1.37, 5.41, 40.35], [4.28, 8.04, 40.35], [5.73, 6.73, 39.08], [3.0, 9.35, 38.91], [2.64, 4.1, 38.91], [5.73, 1.47, 38.74], [4.28, 5.41, 37.48], [1.37, 8.05, 37.47], [4.28, 0.16, 37.48], [1.37, 2.78, 37.48], [2.83, 1.47, 36.21], [5.91, 4.1, 36.04], [5.55, 9.35, 36.04], [2.87, 6.77, 35.88], [1.29, 0.22, 34.71], [4.3, 2.72, 34.57], [1.4, 5.49, 34.64], [4.27, 8.07, 34.53], [5.71, 6.63, 33.26], [2.85, 9.47, 33.33], [2.69, 4.13, 33.14], [5.68, 1.27, 32.94], [4.49, 5.11, 31.48], [1.36, 8.15, 31.78], [3.8, 0.42, 31.73], [0.92, 3.16, 32.13], [4.92, 9.0, 30.67], [3.55, 7.38, 30.57]], "largest_force_eV_per_A": 0.071}, "notes_on_the_results": {"warnings": ["Alone, the slab of MgMoN₂ has states deep in its gap, as a face that isn't fully reconstructed does. Its bare levels, the dipole and the work may therefore be far from a real surface's, and so may the line-up where the crystals hardly bond.", "Alone, the slab of MgGeP₂ has states deep in its gap, as a face that isn't fully reconstructed does. Its bare levels, the dipole and the work may therefore be far from a real surface's, and so may the line-up where the crystals hardly bond.", "The joined cell has next to no gap in r²SCAN, so the offsets depend on how the states there are filled.", "Alone, the slab of MgGeP₂ has rearranged, moving an atom of P by 2.0 Å. Its bare levels are that slab's, and the work is measured against it.", "The joined cell is the search's own, and wasn't started again from the lower bare film, so it may not be the lowest. A lower one would have a higher work, and could have another line-up and dipole.", "The comparison with measurements had each search's own bare slabs and joined cell, so it doesn't test a work that is found this way."], "why_null": "Values of work_of_separation_J_per_m2 and other_endings that aren't known to be sound are left out."}, "run_times": ["structure search with the learned potential PET-MAD and D3 (200 atoms): 461 s on 16 vCPUs (AMD EPYC).", "r²SCAN+rVV10 potentials and edges of a bulk crystal in our DFT code, 2 runs (8 atoms): 4 to 5 s each on 16 vCPUs (AMD EPYC).", "HSE06 band edges of a bulk crystal in our DFT code, 2 runs (8 atoms): 5 to 10 s each on 16 vCPUs (AMD EPYC).", "r²SCAN+rVV10 relaxation of a slab in our DFT code, 5 runs (56 to 200 atoms): 77 to 2,849 s each on 16 vCPUs (AMD EPYC, Intel Xeon).", "r²SCAN+rVV10 single point of a slab in our DFT code, 5 runs (56 to 200 atoms): 23 to 483 s each on 16 vCPUs (Intel Xeon).", "r²SCAN+rVV10 relaxation of the film that starts from the table's slab in our DFT code (56 atoms): 70 s on 16 vCPUs (Intel Xeon).", "r²SCAN+rVV10 single point of the film that starts from the table's slab in our DFT code (56 atoms): 32 s on 16 vCPUs (Intel Xeon).", "HSE06 band edges of MgMoN₂, at listed points and over the zone, in our DFT code (8 atoms): 10 s on 16 vCPUs (Intel Xeon).", "HSE06 band edges of MgGeP₂, at listed points and over the zone, in our DFT code (8 atoms): 14 s on 16 vCPUs (AMD EPYC)."]}